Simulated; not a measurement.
{"formula": "VMn5Si2", "space_group": "R-3m", "property": "magnetic ground state among collinear orders", "method": {"name": "r²SCAN", "program": "dft", "known_error": "On metals of V to Ni other than oxides and halides in our tests, it told rightly whether a magnet has a net moment or is an antiferromagnet in 82 of 96, made strong magnets' net moments 14% too large on average, and gave moments to 13 of 22 that have no magnetic order. Its competing phases and elements may have used any of our builds. Put on one zero, their energies agreed within 0.13 meV per atom in nine of ten, but about one magnetic run in fifty ended in another state."}, "notes": ["The moments are spins alone, and a site's is that within a sphere whose radius is about 0.4 of its atom's shortest bond.", "A label such as Mn1 counts that element's sites, in the structure's order.", "The polarisation is averaged over about 0.1 eV.", "r²SCAN can give a metal moments that are too large, or that the real one lacks, and can choose the wrong order.", "r²SCAN's large moments on Mn made several metals' volumes over 5% too large in our tests."], "caution": "Some of these results are doubtful; see the notes after them.", "values": {"magnetic_order": "ferrimagnetic", "kind_of_order_is_decided_in_this_method": true, "net_moment_μB_per_formula_unit": 0.0, "site_moments_μB": {"V": 0.58, "Mn1": 3.02, "Mn2": -1.23, "Mn3": -0.67, "Si": 0.05}, "spin_polarisation_at_fermi_level_percent": 100, "whole_band_gap_of_the_insulating_spin_eV": 0.8, "list_of_orders": [{"order": "the ground state's order (spins opposed in all of the Mn1–Mn2 pairs at 2.43 Å and none of the Mn2–Mn2 pairs at 4.92 Å)", "energy_meV_per_magnetic_atom": -74}, {"order": "spins opposed in all of the Mn1–Mn2 pairs at 2.43 Å and all of the Mn2–Mn2 pairs at 4.92 Å", "energy_meV_per_magnetic_atom": -62}, {"order": "parallel spins on Mn1 and Mn2 with V opposed (1.1 to 1.5 μB on Mn)", "energy_meV_per_magnetic_atom": 0}]}, "structure": {"cell": {"a": 3.983, "c": 19.523}, "sites": [["V", "3a", 0, 0, 0], ["Mn", "3b", 0, 0, 0.5], ["Mn", "6c", 0, 0, 0.126], ["Mn", "6c", 0, 0, 0.376], ["Si", "6c", 0, 0, 0.2517]], "relaxed_in": "r²SCAN", "starting_structure": "a guess, made by putting other elements into another crystal's structure, and relaxing or resizing it with learned potentials"}, "ground_state": {"method": "r²SCAN", "program": "dft", "energy_above_hull_meV_per_atom": 27}, "notes_on_the_results": {"notes": ["By their coarse meshes of k-points, the list's energies can be several meV off.", "Spins are opposed in all of the Mn1–Mn3 pairs at 2.42 Å and in all of the Mn1–Mn2 pairs at 2.43 Å.", "This is the lowest state found from 37 collinear starts. The list's distances and energies, per V or Mn atom, are from rougher runs with fewer k-points, on one structure close to the final one. With the two compared states relaxed and with the full k-points, this state lies 68 meV per V or Mn atom below the state whose large Mn spins are parallel. The list leaves out further states, from +0.7 up.", "It is a half-metal, with its gap in the spin of the negative moments."]}}